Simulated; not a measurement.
{"property": "how strain changes a point defect's energies", "host": "3C-SiC", "formula": "SiC", "defect": "Al on a site of Si paired with Al on a site of Si", "symbol": "Al_Si–Al_Si", "method": "Plane-wave PAW DFT, in a supercell of 256 sites with one k-point away from Γ, Gaussian smearing of 0.01 eV and no symmetry, at 0 K and without vibrations, dispersion or spin–orbit coupling. Each charge starts from its own lowest site, structure and spin, which a search of many sites, rebonded shapes and random moves had found in r²SCAN and HSE06, without strain and with an older build. HSE06 relaxed the atoms to 0.005 eV/Å without strain, and to 0.01 at each strain of the series. DD-r²SCAN, r²SCAN and HSEsol each moved the atoms again, without strain. Each method has its own lattice and elastic constants, and its cutoff's middle is 390 eV in HSE06, 450 eV in DD-r²SCAN, 450 eV in r²SCAN and 570 eV in HSEsol. DD-r²SCAN is a dielectric-dependent global hybrid on r²SCAN, whose 15.3% of exact exchange is the inverse of r²SCAN's optical permittivity. G₀W₀ gives only the slope of the host's gap, on r²SCAN's orbitals and lattice and among 6×6×6 k-points. Each relaxed cell was searched for lower electronic states, with an open shell's net spin held. A strained one starts from the unstrained structure and magnetic order, so another form may come lower under strain. Dipoles come from the stress less the perfect supercell's, averaged over the defect's own symmetry. Charged formation energies have Kumagai and Oba's correction, with r²SCAN's static permittivity and its slope in the strain. Their dipoles take the band edge's own slope, in place of the program's estimated offset.", "known_error": "Against measurements, and as a share of their mean size, HSE06 missed the volumes of 12 dopants in Si, Ge, GaAs and diamond by 20% on average, the pressure shifts of 16 levels in Si, Ge, GaAs and InP by 19%, and the traceless dipoles of 6 defects in Si and diamond by 26%, with every clear sign right. Most of those levels' shifts are largely the band's own. No other host was checked, and so no oxide or nitride.", "definitions": "Strain and stress are positive in tension. The conventional cell's a lies along x and its b in the plane of x and y, and tensors are listed as xx, yy, zz, yz, xz and xy. The elastic dipole is minus the formation energy's slope in the strain, with the atoms' chemical potentials fixed. The relaxation volume is that energy's slope in the pressure, where 1 Å³ is 6.24 meV/GPa. It's the crystal's change of volume at a fixed number of sites. An atom's listed neighbours are only its nearest, and may leave out bonds that are over about a tenth longer. A charged defect's values depend on where its electrons go, and have the Fermi level tied to the valence band's top unless they name the conduction band. Where a strain splits either edge, dipoles and slopes take its mean, while the series takes the highest valence state and the lowest conduction one. Under biaxial strain the crystal is a film on the named plane with a free face, and under uniaxial stress a bar along the named direction with free sides, both by linear elasticity. Slopes are for the printed orientation under each equivalent plane or direction. The series takes at each sign the one that lowers the energy most, as if the defect could turn. Each charge is oriented and turned by itself, so the difference of two charges' printed slopes needn't be a level's.", "notes": ["At the charge -2: In the search this pair lay above its separated parts at every Fermi level, so it isn't bound, and would last only while they can't move.", "r²SCAN has no value for the charge 0, since its spin was shared out differently."], "host_crystal": {"space_group": "F-43m", "a_b_c_Å": {"HSE06": [4.349, 4.349, 4.349], "DD-r²SCAN": [4.344, 4.344, 4.344], "r²SCAN": [4.357, 4.357, 4.357], "HSEsol": [4.334, 4.334, 4.334]}, "volume_per_atom_Å3": {"HSE06": 10.28, "DD-r²SCAN": 10.25, "r²SCAN": 10.34, "HSEsol": 10.17}, "bulk_modulus_GPa": {"HSE06": 232, "DD-r²SCAN": 235, "r²SCAN": 226, "HSEsol": 237}, "elastic_constants_in_HSE06_GPa": {"C11": 416, "C12": 140, "C44": 259}, "band_gap_eV": {"HSE06": 2.22, "DD-r²SCAN": 2.6, "r²SCAN": 1.72, "HSEsol": 2.16}, "gap_under_pressure_meV_per_GPa": {"HSE06": -2.6, "DD-r²SCAN": -1.9, "r²SCAN": -2.8, "HSEsol": -2.5, "G₀W₀": -0.7}, "dipole_to_add_per_unit_charge_for_the_conduction_band_in_HSE06_eV": [-0.6, -0.6, -0.6, 0.0, 0.0, 0.0]}, "states": [{"charge": 0, "net_spin_μB": 0, "structure_in_HSE06": {"point_group_within_0.04_Å": "m", "in_words": "One Al has 4 C at 1.95 to 2.02 Å, and lies on a site of Si, which in the perfect crystal has 4 neighbours at a mean 1.88 Å. One Al has 4 C at 1.95 to 2.06 Å, and lies on a site of Si, which in the perfect crystal has 4 neighbours at a mean 1.88 Å. The largest moments, in μB, are -0.19 on C, -0.12 on C and 0.11 on C.", "nearest_atoms_Å": ["Al -1.07 0.00 1.07", "Al 1.07 0.00 -1.07", "C -0.05 1.08 -2.24", "C 0.07 1.08 2.21", "C -2.21 1.08 -0.07", "C 2.24 1.08 0.05", "C 0.01 -1.32 -0.01", "C -2.20 -1.23 2.20", "C 2.24 -1.23 -2.24"]}, "Bader_charges_and_volumes_in_HSE06": "Al +2.35 e and 4.3 Å³; Al +2.35 e and 4.3 Å³; the perfect host's C -2.86 e and 16.3 Å³; the perfect host's Si +2.86 e and 4.3 Å³", "elastic_dipole_eV": {"HSE06": [8.9, 13.9, 8.9, -1.6, 7.6, 1.6], "DD-r²SCAN": [9.4, 13.2, 9.4, -2.1, 7.2, 2.1], "HSEsol": [8.9, 14.1, 8.9, -1.5, 7.9, 1.5]}, "relaxation_volume_Å3": {"HSE06": 7.3, "DD-r²SCAN": 7.3, "HSEsol": 7.2}, "slopes_of_the_formation_energy": {"meV_per_%_of_biaxial_strain": {"(0 0 1), (1 0 0)": {"HSE06": -168, "DD-r²SCAN": -165, "HSEsol": -169}, "(0 1 0)": {"HSE06": -86, "DD-r²SCAN": -101, "HSEsol": -79}}, "meV_per_%_of_strain_under_uniaxial_stress": {"[1 1 0], [0 1 -1]": {"HSE06": -104, "DD-r²SCAN": -108, "HSEsol": -103}, "[1 -1 0], [0 1 1]": {"HSE06": -73, "DD-r²SCAN": -67, "HSEsol": -76}, "[1 0 -1]": {"HSE06": 26, "DD-r²SCAN": 14, "HSEsol": 33}, "[1 0 1]": {"HSE06": -116, "DD-r²SCAN": -121, "HSEsol": -117}}}}, {"charge": -1, "net_spin_μB": 1, "structure_in_HSE06": {"point_group_within_0.04_Å": "mm2", "in_words": "One Al has 4 C at 1.95 to 2.01 Å, and lies on a site of Si, which in the perfect crystal has 4 neighbours at a mean 1.88 Å. A second has the same distances. The largest moments, in μB, are 0.34 on C.", "nearest_atoms_Å": ["Al -1.08 1.08 0.00", "Al 1.08 -1.08 0.00", "C -2.22 -0.06 1.09", "C 0.06 2.22 1.09", "C 2.22 0.06 1.09", "C -0.06 -2.22 1.09", "C -2.21 2.21 -1.21", "C 2.21 -2.21 -1.21", "C 0.00 0.00 -1.31"]}, "Bader_charges_and_volumes_in_HSE06": "Al +2.36 e and 4.2 Å³; Al +2.36 e and 4.2 Å³", "elastic_dipole_eV": {"HSE06": [9.2, 9.2, 14.1, 0.0, 0.0, 5.1], "DD-r²SCAN": [9.3, 9.3, 14.3, 0.0, 0.0, 5.2], "r²SCAN": [8.8, 8.8, 13.3, 0.0, 0.0, 4.9], "HSEsol": [9.2, 9.2, 14.2, 0.0, 0.0, 5.2]}, "relaxation_volume_Å3": {"HSE06": 7.5, "DD-r²SCAN": 7.5, "r²SCAN": 7.3, "HSEsol": 7.3}, "relaxation_volume_with_the_Fermi_level_at_the_conduction_band_Å3": {"HSE06": 7.9, "DD-r²SCAN": 7.8, "r²SCAN": 7.8, "HSEsol": 7.7}, "slopes_of_the_formation_energy": {"meV_per_%_of_biaxial_strain": {"(0 0 1)": {"HSE06": -89, "DD-r²SCAN": -93, "r²SCAN": -90, "HSEsol": -86}, "(0 1 0), (1 0 0)": {"HSE06": -171, "DD-r²SCAN": -175, "r²SCAN": -165, "HSEsol": -170}}, "meV_per_%_of_strain_under_uniaxial_stress": {"[1 1 0]": {"HSE06": -95, "DD-r²SCAN": -98, "r²SCAN": -94, "HSEsol": -95}, "[1 -1 0]": {"HSE06": 1, "DD-r²SCAN": -1, "r²SCAN": -2, "HSEsol": 3}, "[1 0 -1], [0 1 1], [0 1 -1], [1 0 1]": {"HSE06": -91, "DD-r²SCAN": -93, "r²SCAN": -87, "HSEsol": -90}}}}, {"charge": -2, "net_spin_μB": 0, "structure_in_HSE06": {"point_group_within_0.04_Å": "mm2", "in_words": "One Al has 4 C at 1.94 to 1.98 Å, and lies on a site of Si, which in the perfect crystal has 4 neighbours at a mean 1.88 Å. A second has the same distances.", "nearest_atoms_Å": ["Al 1.08 0.00 1.08", "Al -1.08 0.00 -1.08", "C 0.00 1.19 0.00", "C 0.05 -1.15 -2.23", "C 2.24 1.13 2.24", "C -2.24 1.13 -2.24", "C 2.23 -1.15 -0.05", "C -2.23 -1.15 0.05", "C -0.05 -1.15 2.23"]}, "Bader_charges_and_volumes_in_HSE06": "Al +2.38 e and 4.1 Å³; Al +2.38 e and 4.1 Å³", "elastic_dipole_eV": {"HSE06": [11.3, 12.0, 11.3, 0.0, -0.4, 0.0], "DD-r²SCAN": [11.4, 12.1, 11.4, 0.0, -0.4, 0.0], "r²SCAN": [10.7, 11.4, 10.7, 0.0, -0.4, 0.0], "HSEsol": [11.3, 12.0, 11.3, 0.0, -0.5, 0.0]}, "relaxation_volume_Å3": {"HSE06": 7.9, "DD-r²SCAN": 7.9, "r²SCAN": 7.7, "HSEsol": 7.8}, "relaxation_volume_with_the_Fermi_level_at_the_conduction_band_Å3": {"HSE06": 8.8, "DD-r²SCAN": 8.5, "r²SCAN": 8.6, "HSEsol": 8.6}, "slopes_of_the_formation_energy": {"meV_per_%_of_biaxial_strain": {"(0 0 1), (1 0 0)": {"HSE06": -157, "DD-r²SCAN": -161, "r²SCAN": -152, "HSEsol": -155}, "(0 1 0)": {"HSE06": -144, "DD-r²SCAN": -148, "r²SCAN": -140, "HSEsol": -143}}, "meV_per_%_of_strain_under_uniaxial_stress": {"[1 1 0], [1 -1 0], [0 1 1], [0 1 -1]": {"HSE06": -83, "DD-r²SCAN": -85, "r²SCAN": -81, "HSEsol": -82}, "[1 0 -1]": {"HSE06": -80, "DD-r²SCAN": -83, "r²SCAN": -78, "HSEsol": -80}, "[1 0 1]": {"HSE06": -72, "DD-r²SCAN": -74, "r²SCAN": -70, "HSEsol": -71}}}}], "levels": [{"transition": "(0/-1)", "above_the_valence_band_eV": {"HSE06": 0.15, "DD-r²SCAN": 0.27, "HSEsol": 0.16}, "growth_of_its_distance_from_the_valence_band_meV_per_GPa": {"HSE06": 1, "DD-r²SCAN": 1, "HSEsol": 1}, "growth_of_its_distance_from_the_conduction_band_meV_per_GPa": {"HSE06": -4, "DD-r²SCAN": -3, "HSEsol": -4}}, {"transition": "(-1/-2)", "above_the_valence_band_eV": {"HSE06": 0.9, "DD-r²SCAN": 1.04, "r²SCAN": 0.65, "HSEsol": 0.88}, "growth_of_its_distance_from_the_valence_band_meV_per_GPa": {"HSE06": 3, "DD-r²SCAN": 3, "r²SCAN": 3, "HSEsol": 3}, "growth_of_its_distance_from_the_conduction_band_meV_per_GPa": {"HSE06": -5, "DD-r²SCAN": -5, "r²SCAN": -6, "HSEsol": -5}}], "agreement_of_the_methods": "Each of the defect's volumes and slopes has 3 to 4 methods. Of the 21 that aren't close to zero, they agree on every sign, and their range is a median 5% of the largest size.", "series_in_HSE06": {"hydrostatic_pressure": {"volume_change_%": [-1.5, 0.0, 1.5], "pressure_GPa": [3.59, 0.0, -3.38], "band_gap_eV": [2.214, 2.224, 2.232], "charge_0": {"change_in_formation_energy_meV": [159, 0, -158], "mean_distance_from_Al_to_its_4_nearest_C_Å": [1.974, 1.985, 1.996]}, "charge_-1": {"change_in_formation_energy_meV": [164, 0, -163], "mean_distance_from_Al_to_its_4_nearest_C_Å": [1.968, 1.979, 1.99]}, "charge_-2": {"change_in_formation_energy_meV": [173, 0, -172], "mean_distance_from_Al_to_its_4_nearest_C_Å": [1.961, 1.972, 1.982]}, "(0/-1)_above_the_valence_band_eV": [0.155, 0.151, 0.147], "(-1/-2)_above_the_valence_band_eV": [0.906, 0.896, 0.887]}, "biaxial_strain_on_(0 0 1)_unless_another_is_named": {"strain_%": [-2.0, -1.0, 0.0, 1.0, 2.0], "stress_GPa": [-9.89, -4.78, 0.0, 4.47, 8.65], "volume_change_per_unit_strain": 1.33, "band_gap_eV": [2.02, 2.123, 2.224, 2.052, 1.89], "rise_of_the_valence_top_beyond_its_mean_slope_meV": [89, 42, 0, 77, 153], "what_spin–orbit_coupling_would_add_to_that_rise_meV": [-1, -1, 0, -5, -6], "charge_0": {"plane": ["(0 1 0)", "(0 1 0)", null, "(0 0 1)", "(0 0 1)"], "change_in_formation_energy_meV": [63, 54, 0, -192, -424], "mean_distance_from_Al_to_its_4_nearest_C_Å": [1.967, 1.976, 1.985, 1.994, 2.002]}, "charge_-1": {"plane": ["(0 0 1)", "(0 0 1)", null, "(0 1 0)", "(0 1 0)"], "change_in_formation_energy_meV": [61, 40, 0, -256, -520], "mean_distance_from_Al_to_its_4_nearest_C_Å": [1.961, 1.97, 1.979, 1.989, 1.999]}, "charge_-2": {"plane": ["(0 1 0)", "(0 1 0)", null, "(0 0 1)", "(0 0 1)"], "change_in_formation_energy_meV": [100, 58, 0, -315, -632], "mean_distance_from_Al_to_its_4_nearest_C_Å": [1.954, 1.962, 1.972, 1.981, 1.991]}, "(0/-1)_above_the_valence_band_eV": [0.149, 0.137, 0.151, 0.088, 0.056], "(-1/-2)_above_the_valence_band_eV": [0.935, 0.914, 0.896, 0.837, 0.783]}, "uniaxial_stress_along_[1 1 0]_unless_another_is_named": {"strain_%": [-1.0, 0.0, 1.0], "stress_GPa": [-5.02, 0.0, 4.76], "volume_change_per_unit_strain": 0.7, "band_gap_eV": [2.122, 2.224, 2.128], "rise_of_the_valence_top_beyond_its_mean_slope_meV": [70, 0, 40], "what_spin–orbit_coupling_would_add_to_that_rise_meV": [-6, 0, -4], "charge_0": {"direction": ["[1 0 -1]", null, "[1 0 1]"], "change_in_formation_energy_meV": [-55, 0, -117], "mean_distance_from_Al_to_its_4_nearest_C_Å": [1.98, 1.985, 1.99]}, "charge_-1": {"direction": ["[1 -1 0]", null, "[1 1 0]"], "change_in_formation_energy_meV": [-77, 0, -137], "mean_distance_from_Al_to_its_4_nearest_C_Å": [1.975, 1.979, 1.985]}, "charge_-2": {"direction": ["[1 0 1]", null, "[1 1 0]"], "change_in_formation_energy_meV": [-69, 0, -165], "mean_distance_from_Al_to_its_4_nearest_C_Å": [1.967, 1.972, 1.977]}, "(0/-1)_above_the_valence_band_eV": [0.13, 0.151, 0.131], "(-1/-2)_above_the_valence_band_eV": [0.904, 0.896, 0.868]}}, "run_times": ["HSE06 relaxation and search for lower states of the perfect supercell, in the DFT code (256 atoms): 32 s on one H200.", "HSE06 relaxation and search for lower states, in the DFT code, 3 runs (256 atoms): 27 to 122 s each on one H100.", "HSE06 relaxations and searches for lower states under strain of the perfect supercell, in the DFT code, 5 runs (256 atoms): 43 to 72 s each on one H200.", "HSE06 relaxations and searches for lower states under strain of the perfect supercell, in the DFT code, 2 runs (256 atoms): 42 to 48 s each on one H100.", "HSE06 relaxations and searches for lower states under strain, in the DFT code, 3 runs (256 atoms): 153 to 334 s each on one H100.", "DD-r²SCAN relaxation and search for lower states of the perfect supercell, in the DFT code (256 atoms): 35 s on one H200.", "DD-r²SCAN relaxation and search for lower states, in the DFT code, 3 runs (256 atoms): 35 to 71 s each on one H100.", "r²SCAN relaxation and search for lower states of the perfect supercell, in the DFT code (256 atoms): 128 s on 8 vCPUs (AMD EPYC).", "r²SCAN relaxation and search for lower states, in the DFT code, 3 runs (256 atoms): 201 to 737 s each on 8 vCPUs (AMD EPYC 9755).", "HSEsol relaxation and search for lower states of the perfect supercell, in the DFT code (256 atoms): 46 s on one H100.", "HSEsol relaxation and search for lower states, in the DFT code, 3 runs (256 atoms): 46 to 91 s each on one H100."]}